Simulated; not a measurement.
{"material": "Fd-3m ZnAl₂O₄(111) on P6₃/mmc MoSe₂(0001)", "family": "junctions of semiconductors and insulators", "design": {"substrate": "MoSe2", "film": "ZnAl2O4", "fit": 1}, "method": "One abrupt interface between two stoichiometric slabs in vacuum, at 0 K, with the film strained to the substrate. Indices are on the axes of each space group's standard setting. Each crystal was relaxed beforehand in r²SCAN+rVV10 in VASP. The learned potential PET-MAD ranked its faces and endings, and with D3 chose the arrangement, and but for magnetic metals and some other magnets set the film's thinning and inner displacements and each slab's far face, which DFT holds as they are. r²SCAN+rVV10 in our DFT code (PAW, 480 eV, dipole correction) relaxed up to 6 Å on each side of the interface, and the same atoms of each slab alone, for up to three pairs of endings. The values are those of the pair with the highest work of separation less the cost of its two cuts, which is the potential's less what the bare slabs gain in DFT. That pair's bare film is then compared, by its shape, with a table, made once beforehand, of the substrates that this library's calculations relaxed for the same cut of its face. Here the most like of them lies clearly above the lowest in a cell that tiles this one, of those with no more paired anions. So the film is also started from that lowest slab, strained to fit, and relaxed and run in the same way as the search's. It ends 0.47 J/m² lower, so the work of separation, the film's bare levels and the dipole are that film's. The field that carries the film's band edges to the interface in the joined cell is still fitted with the search's own film. Band edges are those of the unstrained bulk crystals in HSE06, plus any spin–orbit shift, lined up by the atoms' potentials in each slab's middle, and followed to the interface along any field there. The spin–orbit shifts of MoSe₂ and ZnAl₂O₄ are from r²SCAN in VASP.", "check_against_measurements": {"summary": "The valence offsets were compared with published measurements on 103 pairs, whatever face was measured, and the conduction offsets on 40, many of them derived from measured gaps. They were 0.91 and 0.93 eV off (root mean square). Half of the valence offsets were within 0.38 eV, but 19 missed by over 1 eV, and the worst by 3.9 eV. Sorted afterwards, those with a face that is said to be made neutral by a partly filled plane, or with a warning of a field, did no better than predicting no change, and those with a gap of over 6 eV were about 1.2 eV off. The work and the dipole are unchecked. About a fifth of the library was added after this comparison: most of its magnets, ordered alloys and semimetals, every crystal of over 24 atoms, and those with Pr, Nd or a noble gas.", "properties": {"valence offset": {"bar": "missed, with a mean error in a change of 0.92 eV, against a bar of 0.35 and 1.76 for predicting no change", "least_change_taken_as_resolved": "0.95 eV"}, "conduction offset": {"bar": "missed, with a mean error in a change of 0.70 eV, against a bar of 0.35 and 1.42 for predicting no change", "least_change_taken_as_resolved": "0.95 eV"}}}, "known_limit": "Our DFT code often warns that a k-mesh, which is shifted off Γ, lacks the crystal's symmetry. For 107 bulk crystals with that warning, the HSE06 gaps were within 0.1 eV of VASP's. Its effect on the slabs is untested.", "warnings": ["Nothing tests how far the two crystals would react in time, or whether this interface could be grown. Other faces, endings or oxygen contents can give very different values."], "caution": "Some of these results are doubtful; see the notes after them.", "substrate": {"formula": "MoSe2", "space_group": "P6_3/mmc", "lattice_lengths_A": [3.31, 3.31, 13.126], "face": "(0001)", "cells_in_the_ending": 1, "outer_planes_before_relaxing": "Se, Mo at 1.7 Å", "on_the_relaxed_bare_face": "each element's outermost atom lies at a depth of 0.0 Å for Se and 1.7 Å for Mo", "hse06_gap_eV": 1.39, "r2scan_rvv10_gap_without_spin_orbit_coupling_eV": 1.0, "spin_orbit_coupling_included": true, "bare_ionisation_energy_eV": 5.4, "bare_electron_affinity_eV": 4.01}, "film": {"formula": "ZnAl2O4", "space_group": "Fd-3m", "lattice_lengths_A": [8.061, 8.061, 8.061], "face": "(111)", "cells_in_the_ending": 2, "outer_planes_before_relaxing": "Al, Zn₂ at 0.6 Å, O₈ at 1.3 Å, Al₆ at 2.3 Å", "on_the_relaxed_bare_face": "each element's outermost atom lies at a depth of 0.0 Å for O, 1.1 Å for Zn and 1.3 Å for Al", "note": "The lattice lengths are the unstrained crystal's, and the bare levels the strained film's.", "hse06_gap_eV": 6.04, "r2scan_rvv10_gap_without_spin_orbit_coupling_eV": 4.76, "spin_orbit_coupling_included": true, "bare_ionisation_energy_eV": 8.6, "bare_electron_affinity_eV": 2.56}, "fit": "2 cells of ZnAl₂O₄(111) on 6 of MoSe₂(0001), with [1-10] along [1-100], in 56.9 Å² and 184 atoms; the film is strained by +0.6% and +0.6% in the plane and −0.2% along its normal", "values": {"valence_offset_eV": null, "conduction_offset_eV": null, "work_of_separation_J_per_m2": 0.37, "shortest_distance_across_A": 2.38, "interface_dipole_eV": null, "alignment": null}, "standard_errors": {}, "definitions": {"valence_offset_eV": "The film's valence edge less the substrate's.", "conduction_offset_eV": "The film's conduction edge less the substrate's.", "work_of_separation_J_per_m2": "The energy to part the interface into two relaxed slabs, with the film still strained.", "shortest_distance_across_A": "The shortest distance between an atom of the substrate and one of the film.", "interface_dipole_eV": "How far joining raises the film's levels against the substrate's, from where a common vacuum level puts them."}, "search": ["the learned potential PET-MAD, with D3's dispersion, relaxed 32 placings, and has a work of separation of 0.99 J/m² for this one, against its own bare slabs", "MoSe₂ ends, before relaxing and in one cell of its face, in Se, Mo at 1.7 Å", "ZnAl₂O₄(111) is made neutral by a partly filled outer plane, and ends, before relaxing and in 2 cells of its face, in Al, Zn₂ at 0.6 Å, O₈ at 1.3 Å, Al₆ at 2.3 Å"], "other_endings": [], "bonding": "shortest distance across 2.38 Å (Al–Se, the film's atom first); contacts within 1.17 times their covalent radii and 0.7 Å of both atoms' shortest: Al–Se 1.8 per nm² at 2.38 Å, Zn–Se 3.5 per nm² at 2.73–2.74 Å", "structure": {"cell_A": [[0.0, 5.733, 0.0], [-9.93, 0.0, 0.0], [0.0, 0.0, 57.6]], "symbols": "Se Mo Se Se Mo Se Se Mo Se Se Mo Se Se Mo Se Se Mo Se Se Mo Se Se Mo Se Se Mo Se Se Mo Se Se Mo Se Se Mo Se Se Mo Se Se Mo Se Se Mo Se Se Mo Se Se Mo Se Se Mo Se Se Mo Se Se Mo Se Se Mo Se Se Mo Se Se Mo Se Se Mo Se Al Zn Zn O O O O O O O O Al Al Al Al Al Al O O O O O O O O Zn Zn Al Al Zn Zn O O O O O O O O Al Al Al Al Al Al O O O O O O O O Zn Zn Al Al Zn Zn O O O O O O O O Al Al Al Al Al Al O O O O O O O O Zn Zn Al Al Zn Zn O O O O O O O O Al Al Al Al Al Al O O O O O O O O Zn Zn Al", "substrate_atoms": 72, "positions_from_the_learned_potential_A": [[-4.96, 0.96, 7.15], [-6.62, 1.91, 8.81], [-4.96, 0.95, 10.46], [-6.62, 1.91, 13.74], [-4.96, 0.96, 15.4], [-6.62, 1.91, 17.06], [-4.96, 0.96, 20.3], [-6.62, 1.91, 21.96], [-4.96, 0.96, 23.62], [-6.62, 1.9, 26.85], [-4.97, 0.97, 28.51], [-6.61, 1.9, 30.2], [-6.62, 3.82, 7.15], [-8.27, 4.78, 8.81], [-6.62, 3.82, 10.46], [-8.27, 4.78, 13.74], [-6.62, 3.82, 15.4], [-8.27, 4.78, 17.06], [-6.62, 3.82, 20.3], [-8.27, 4.78, 21.96], [-6.62, 3.82, 23.62], [-8.26, 4.78, 26.85], [-6.63, 3.8, 28.52], [-8.25, 4.77, 30.18], [-1.65, 0.96, 7.15], [-3.31, 1.91, 8.81], [-1.65, 0.95, 10.46], [-3.31, 1.91, 13.74], [-1.66, 0.96, 15.4], [-3.31, 1.91, 17.06], [-1.66, 0.96, 20.3], [-3.31, 1.91, 21.96], [-1.66, 0.96, 23.62], [-3.32, 1.91, 26.82], [-1.67, 1.01, 28.49], [-3.33, 1.92, 30.17], [-3.31, 3.82, 7.15], [-4.96, 4.78, 8.81], [-3.31, 3.82, 10.46], [-4.96, 4.78, 13.74], [-3.31, 3.82, 15.4], [-4.96, 4.78, 17.06], [-3.31, 3.82, 20.3], [-4.96, 4.78, 21.96], [-3.31, 3.82, 23.62], [-4.98, 4.78, 26.85], [-3.34, 3.79, 28.49], [-4.98, 4.77, 30.13], [-8.27, 0.96, 7.15], [-9.93, 1.91, 8.81], [-8.27, 0.95, 10.46], [0.0, 1.91, 13.74], [-8.27, 0.96, 15.4], [0.0, 1.91, 17.06], [-8.27, 0.96, 20.3], [0.0, 1.91, 21.96], [-8.27, 0.96, 23.62], [-9.91, 1.92, 26.84], [-8.25, 0.94, 28.52], [-9.91, 1.92, 30.13], [-9.93, 3.82, 7.15], [-1.65, 4.78, 8.81], [-9.93, 3.82, 10.46], [-1.66, 4.78, 13.74], [0.0, 3.82, 15.4], [-1.66, 4.78, 17.06], [0.0, 3.82, 20.3], [-1.66, 4.78, 21.96], [0.0, 3.82, 23.62], [-1.65, 4.79, 26.86], [-9.88, 3.82, 28.49], [-1.66, 4.79, 30.04], [-3.33, 1.91, 50.45], [-9.86, 1.91, 49.86], [-5.1, 4.78, 49.79], [-9.1, 3.47, 49.42], [-1.84, 1.91, 49.6], [-9.1, 0.35, 49.42], [-4.07, 0.6, 49.62], [-6.81, 4.78, 49.39], [-4.07, 3.22, 49.62], [-6.63, 1.91, 49.33], [-1.72, 4.78, 49.32], [-2.46, 3.41, 48.35], [-5.12, 1.91, 48.33], [-2.46, 0.41, 48.35], [-7.53, 0.48, 48.5], [-0.01, 4.77, 48.52], [-7.53, 3.34, 48.5], [-3.36, 1.91, 47.54], [-8.33, 4.78, 47.44], [-0.99, 0.34, 47.25], [-8.11, 1.91, 47.28], [-0.99, 3.48, 47.25], [-5.89, 3.18, 47.25], [-3.21, 4.78, 47.28], [-5.89, 0.64, 47.25], [-9.92, 1.91, 46.66], [-5.06, 4.78, 46.62], [-6.69, 1.91, 46.07], [-1.67, 4.78, 46.05], [-3.36, 1.91, 45.51], [-8.31, 4.77, 45.53], [-2.44, 3.51, 44.83], [-5.19, 1.92, 44.83], [-2.43, 0.31, 44.83], [-7.4, 0.64, 44.83], [-0.22, 4.78, 44.83], [-7.4, 3.18, 44.83], [-0.05, 1.91, 44.7], [-5.01, 4.78, 44.7], [-5.84, 3.34, 43.73], [-8.32, 1.91, 43.74], [-5.84, 0.48, 43.73], [-0.87, 0.48, 43.73], [-3.36, 4.78, 43.74], [-0.87, 3.34, 43.73], [-6.66, 1.91, 42.77], [-1.7, 4.78, 42.77], [-4.27, 0.31, 42.64], [-1.52, 1.91, 42.64], [-4.28, 3.51, 42.64], [-9.23, 3.18, 42.64], [-6.49, 4.77, 42.64], [-9.24, 0.65, 42.64], [-3.36, 1.91, 42.0], [-8.32, 4.78, 42.0], [-0.05, 1.91, 41.41], [-5.01, 4.78, 41.41], [-6.66, 1.91, 40.83], [-1.7, 4.77, 40.83], [-5.75, 3.51, 40.19], [-8.5, 1.92, 40.18], [-5.74, 0.31, 40.19], [-0.78, 0.64, 40.19], [-3.53, 4.78, 40.18], [-0.78, 3.18, 40.19], [-3.36, 1.91, 40.05], [-8.32, 4.78, 40.05], [-9.15, 3.34, 39.09], [-1.7, 1.91, 39.09], [-9.15, 0.48, 39.09], [-4.18, 0.48, 39.09], [-6.67, 4.78, 39.09], [-4.18, 3.34, 39.09], [-0.04, 1.91, 38.13], [-5.01, 4.78, 38.13], [-7.58, 0.31, 38.0], [-4.83, 1.91, 38.0], [-7.59, 3.51, 37.99], [-2.61, 3.18, 38.0], [-9.8, 4.77, 38.0], [-2.62, 0.65, 37.99], [-6.68, 1.91, 37.28], [-1.7, 4.78, 37.32], [-3.39, 1.91, 36.77], [-8.3, 4.78, 36.75], [-0.0, 1.91, 36.19], [-5.06, 4.78, 36.15], [-9.08, 3.51, 35.57], [-1.86, 1.91, 35.56], [-9.08, 0.32, 35.58], [-4.08, 0.62, 35.57], [-6.88, 4.78, 35.54], [-4.07, 3.2, 35.58], [-6.65, 1.91, 35.38], [-1.7, 4.78, 35.33], [-2.59, 3.28, 34.49], [-5.04, 1.91, 34.3], [-2.58, 0.54, 34.49], [-7.47, 0.48, 34.32], [-9.88, 4.78, 34.5], [-7.47, 3.34, 34.32], [-3.33, 1.91, 33.51], [-8.36, 4.78, 33.49], [-0.97, 0.35, 33.28], [-8.2, 1.91, 33.43], [-0.98, 3.47, 33.27], [-5.89, 3.22, 33.39], [-3.2, 4.78, 33.28], [-5.89, 0.59, 33.39], [-9.9, 1.91, 32.86], [-5.11, 4.78, 32.9], [-1.71, 4.78, 32.42]], "relaxed_positions_A": [[-4.96, 0.96, 7.15], [-6.62, 1.91, 8.81], [-4.96, 0.95, 10.46], [-6.62, 1.91, 13.74], [-4.96, 0.96, 15.4], [-6.62, 1.91, 17.06], [-4.96, 0.96, 20.3], [-6.62, 1.91, 21.96], [-4.96, 0.96, 23.62], [-6.62, 1.91, 26.9], [-4.97, 0.97, 28.55], [-6.62, 1.9, 30.27], [-6.62, 3.82, 7.15], [-8.27, 4.78, 8.81], [-6.62, 3.82, 10.46], [-8.27, 4.78, 13.74], [-6.62, 3.82, 15.4], [-8.27, 4.78, 17.06], [-6.62, 3.82, 20.3], [-8.27, 4.78, 21.96], [-6.62, 3.82, 23.62], [-8.25, 4.78, 26.88], [-6.64, 3.81, 28.57], [-8.26, 4.77, 30.26], [-1.65, 0.96, 7.15], [-3.31, 1.91, 8.81], [-1.65, 0.95, 10.46], [-3.31, 1.91, 13.74], [-1.66, 0.96, 15.4], [-3.31, 1.91, 17.06], [-1.66, 0.96, 20.3], [-3.31, 1.91, 21.96], [-1.66, 0.96, 23.62], [-3.34, 1.91, 26.85], [-1.68, 1.02, 28.51], [-3.32, 1.92, 30.22], [-3.31, 3.82, 7.15], [-4.96, 4.78, 8.81], [-3.31, 3.82, 10.46], [-4.96, 4.78, 13.74], [-3.31, 3.82, 15.4], [-4.96, 4.78, 17.06], [-3.31, 3.82, 20.3], [-4.96, 4.78, 21.96], [-3.31, 3.82, 23.62], [-5.0, 4.78, 26.89], [-3.35, 3.79, 28.52], [-4.98, 4.77, 30.19], [-8.27, 0.96, 7.15], [-9.93, 1.91, 8.81], [-8.27, 0.95, 10.46], [0.0, 1.91, 13.74], [-8.27, 0.96, 15.4], [0.0, 1.91, 17.06], [-8.27, 0.96, 20.3], [0.0, 1.91, 21.96], [-8.27, 0.96, 23.62], [-9.9, 1.91, 26.88], [-8.26, 0.93, 28.56], [-9.92, 1.91, 30.18], [-9.93, 3.82, 7.15], [-1.65, 4.78, 8.81], [-9.93, 3.82, 10.46], [-1.66, 4.78, 13.74], [0.0, 3.82, 15.4], [-1.66, 4.78, 17.06], [0.0, 3.82, 20.3], [-1.66, 4.78, 21.96], [0.0, 3.82, 23.62], [-1.65, 4.78, 26.89], [-9.87, 3.82, 28.53], [-1.66, 4.79, 30.05], [-3.33, 1.91, 50.41], [-9.86, 1.91, 49.82], [-5.1, 4.78, 49.75], [-9.1, 3.47, 49.38], [-1.84, 1.91, 49.56], [-9.1, 0.35, 49.38], [-4.07, 0.6, 49.58], [-6.81, 4.78, 49.35], [-4.06, 3.22, 49.58], [-6.63, 1.91, 49.29], [-1.72, 4.78, 49.28], [-2.46, 3.41, 48.31], [-5.12, 1.91, 48.29], [-2.46, 0.41, 48.31], [-7.53, 0.48, 48.47], [-0.01, 4.77, 48.48], [-7.53, 3.34, 48.47], [-3.35, 1.91, 47.5], [-8.33, 4.77, 47.4], [-0.99, 0.33, 47.21], [-8.11, 1.91, 47.24], [-0.99, 3.48, 47.21], [-5.89, 3.18, 47.22], [-3.21, 4.78, 47.24], [-5.89, 0.64, 47.21], [-9.92, 1.91, 46.62], [-5.06, 4.78, 46.58], [-6.69, 1.91, 46.04], [-1.66, 4.78, 46.01], [-3.35, 1.91, 45.47], [-8.31, 4.77, 45.49], [-2.44, 3.51, 44.79], [-5.19, 1.92, 44.79], [-2.43, 0.31, 44.79], [-7.4, 0.64, 44.79], [-0.22, 4.78, 44.79], [-7.4, 3.17, 44.79], [-0.05, 1.91, 44.66], [-5.01, 4.78, 44.66], [-5.84, 3.34, 43.69], [-8.32, 1.91, 43.7], [-5.84, 0.48, 43.7], [-0.87, 0.48, 43.69], [-3.35, 4.78, 43.7], [-0.87, 3.34, 43.7], [-6.66, 1.91, 42.73], [-1.69, 4.77, 42.73], [-4.27, 0.31, 42.6], [-1.52, 1.91, 42.6], [-4.27, 3.51, 42.6], [-9.23, 3.18, 42.6], [-6.48, 4.77, 42.6], [-9.24, 0.65, 42.6], [-3.36, 1.91, 41.96], [-8.32, 4.78, 41.96], [-0.04, 1.91, 41.37], [-5.01, 4.78, 41.37], [-6.66, 1.91, 40.79], [-1.69, 4.77, 40.79], [-5.75, 3.51, 40.15], [-8.5, 1.92, 40.14], [-5.74, 0.31, 40.15], [-0.78, 0.64, 40.15], [-3.53, 4.78, 40.14], [-0.78, 3.17, 40.15], [-3.36, 1.91, 40.01], [-8.32, 4.78, 40.01], [-9.15, 3.34, 39.05], [-1.7, 1.91, 39.05], [-9.14, 0.48, 39.05], [-4.18, 0.48, 39.05], [-6.66, 4.78, 39.05], [-4.18, 3.34, 39.05], [-0.04, 1.91, 38.09], [-5.0, 4.77, 38.09], [-7.58, 0.31, 37.96], [-4.83, 1.91, 37.96], [-7.58, 3.51, 37.96], [-2.61, 3.18, 37.96], [-9.79, 4.77, 37.96], [-2.62, 0.65, 37.96], [-6.67, 1.91, 37.26], [-1.7, 4.78, 37.31], [-3.39, 1.91, 36.75], [-8.29, 4.78, 36.72], [0.0, 1.91, 36.17], [-5.06, 4.78, 36.15], [-9.07, 3.5, 35.52], [-1.86, 1.91, 35.53], [-9.07, 0.32, 35.52], [-4.08, 0.63, 35.53], [-6.87, 4.78, 35.48], [-4.08, 3.19, 35.53], [-6.66, 1.91, 35.33], [-1.7, 4.78, 35.3], [-2.58, 3.28, 34.47], [-5.03, 1.91, 34.29], [-2.58, 0.54, 34.47], [-7.47, 0.48, 34.28], [-9.88, 4.78, 34.47], [-7.47, 3.34, 34.29], [-3.32, 1.91, 33.46], [-8.36, 4.78, 33.42], [-0.98, 0.35, 33.26], [-8.18, 1.91, 33.36], [-0.97, 3.48, 33.26], [-5.89, 3.22, 33.34], [-3.2, 4.78, 33.27], [-5.89, 0.61, 33.33], [-9.91, 1.91, 32.91], [-5.09, 4.78, 32.91], [-1.71, 4.78, 32.43]], "largest_force_eV_per_A": 0.02}, "notes_on_the_results": {"warnings": ["Alone, the slab of ZnAl₂O₄ carries a field, by which its bare levels were moved 0.21 eV.", "Alone, the slab of ZnAl₂O₄ has states deep in its gap, as a face that isn't fully reconstructed does. Its bare levels, the dipole and the work may therefore be far from a real surface's, and so may the line-up where the crystals hardly bond.", "Alone, the slab of ZnAl₂O₄ has rearranged, moving an atom of O by 3.1 Å. Its bare levels are that slab's, and the work is measured against it.", "The joined cell is the search's own, and wasn't started again from the lower bare film, so it may not be the lowest. A lower one would have a higher work, and could have another line-up and dipole.", "The comparison with measurements had each search's own bare slabs and joined cell, so it doesn't test a work that is found this way."], "why_null": "Values of valence_offset_eV, conduction_offset_eV, interface_dipole_eV and alignment that aren't known to be sound are left out."}, "run_times": ["structure search with the learned potential PET-MAD and D3 (184 atoms): 568 s on 16 vCPUs (AMD EPYC).", "r²SCAN+rVV10 potentials and edges of a bulk crystal in our DFT code, 2 runs (6 to 14 atoms): 5 to 7 s each on 16 vCPUs (AMD EPYC).", "HSE06 band edges of a bulk crystal in our DFT code, 2 runs (6 to 14 atoms): 9 s each on 16 vCPUs (AMD EPYC).", "r²SCAN+rVV10 relaxation of a slab in our DFT code, 3 runs (72 to 184 atoms): 94 to 1,188 s each on 16 vCPUs (AMD EPYC).", "r²SCAN+rVV10 single point of a slab in our DFT code, 3 runs (72 to 184 atoms): 41 to 453 s each on 16 vCPUs (AMD EPYC).", "r²SCAN+rVV10 relaxation of the film that starts from the table's slab in our DFT code (112 atoms): 232 s on 16 vCPUs (Intel Xeon).", "r²SCAN+rVV10 single point of the film that starts from the table's slab in our DFT code (112 atoms): 62 s on 16 vCPUs (Intel Xeon).", "HSE06 band edges of MoSe₂, at listed points and over the zone, in our DFT code (6 atoms): 13 s on 16 vCPUs (AMD EPYC).", "HSE06 band edges of ZnAl₂O₄, at listed points and over the zone, in our DFT code (14 atoms): 14 s on 16 vCPUs (Intel Xeon)."]}